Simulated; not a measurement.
{"formula": "Ca2AgAl7", "space_group": "P4mm", "property": "plasma frequency and Fermi velocity", "method": {"name": "r²SCAN", "program": "The DFT code and BoltzTraP2 26.3.1", "known_error": "In our tests on 28 metals, its plasma frequencies missed the measured ones by 13% in the median and were mostly too high, most of all in the magnets Fe and FeSn, at 1.7 and 2.6 times the measured."}, "notes": ["BoltzTraP2 interpolated the bands from 266 irreducible k-points. The sums over the Fermi surface are at 300 K, without spin–orbit coupling. The plasma frequency is Drude's, unscreened. All electrons are taken to have one mean free path λ, which isn't calculated. Correlations that make electrons heavier are left out."], "caution": "The crystal's structure or ground state is in some doubt; see the notes after the results.", "values": {"plasma_frequency_eV": 4.22, "rms_fermi_velocity_1e5_m_per_s": 8.23, "resistivity_times_mean_free_path_1e-16_ohm_m2": 24.4, "lowest_plasma_frequency_eV": 1.3, "highest_plasma_frequency_eV": 5.08, "resistivity_times_mean_free_path_along_best_axis_1e-16_ohm_m2": 17.0, "resistivity_times_mean_free_path_along_worst_axis_1e-16_ohm_m2": 197}, "structure": {"cell": {"a": 4.211, "c": 11.619}, "sites": [["Ca", "1a", 0, 0, 0], ["Ca", "1b", 0.5, 0.5, 0.4951], ["Ag", "1a", 0, 0, 0.3855], ["Al", "1a", 0, 0, 0.6051], ["Al", "1b", 0.5, 0.5, 0.1085], ["Al", "1b", 0.5, 0.5, 0.8872], ["Al", "2c", 0.5, 0, 0.2482], ["Al", "2c", 0.5, 0, 0.7474]], "relaxed_in": "r²SCAN", "starting_structure": "a guess, made by putting other elements into another crystal's structure, and relaxing or resizing it with learned potentials"}, "ground_state": {"method": "r²SCAN", "program": "dft", "energy_above_hull_meV_per_atom": 0, "magnetic_order": "none"}, "notes_on_the_results": {"notes": ["The plasma frequency is 5.08 eV in the ab plane and 1.30 along c, with a root mean square of 4.22. On their own k-mesh, these sums have 0.21 states per eV and atom at the Fermi level.", "The resistivity times λ is 17.0 × 10⁻¹⁶ Ω m² in the ab plane and 197 along c, with a harmonic mean of 24.4.", "The remaining notes are on the crystal's structure and ground state.", "Learned potentials relaxed some other structures of this formula and put them higher, and DFT didn't calculate them, so one may still be lower."]}, "run_times": {"this_property": ["r²SCAN single point with band energies (10 atoms, 256 k-points, bands at 50 k-points): 22 s on 4 vCPUs (AMD EPYC).", "r²SCAN single point with band energies, 4 runs (10 atoms, 256 k-points): from 8 s (bands at 105 k-points) to 16 s (bands at 320 k-points) on 16 vCPUs (AMD EPYC), summing to 51 s.", "BoltzTraP2, band interpolation and Boltzmann transport, 3 runs (10 atoms, 6 bands): from 7 s (50 irreducible k-points) to 9 s (105 irreducible k-points) on 4 vCPUs (AMD EPYC), summing to 23 s.", "Together these used 17 vCPU-minutes."]}}